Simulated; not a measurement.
{"formula": "Sr2CmRuO6", "space_group": "P2_1/c", "property": "orbital make-up of the electronic states", "method": {"name": "r²SCAN, with Löwdin's projections of the states", "program": "our DFT code", "known_error": "In our tests on 61 crystals, our DFT code and VASP agreed within 0.05 eV on a centre and 1 point on a share nine times in ten, but another choice of orbitals often changes a share by 10 to 60% of itself, and typically moves a centre by 0.1 eV, or by 0.3 for an early metal's d and 0.7 for a metal's p."}, "notes": ["Our DFT code projects the states on free atoms' orbitals, made orthogonal by Löwdin's method, and our own script averages over energy, so counts and shares are approximate.", "A shell's centre is the mean energy of the middle 80% of its filled states, over all its element's atoms, and its marks are the means around their 10% and 90% points. Its count includes its share of the bonds, so a formally empty shell has one too.", "What a shell has below the lowest energy that is counted, as in the 2s bands of N, O and F, is left out, so its count can be short.", "Energies are from the valence-band top, and states are counted down to −12 eV. A shell may have gaps between its marks, so its centre is a mean and needn't be a level. Weight in a distant band can pull a mark far out, and the centre too.", "In reality the 5f states of Cm are much changed by spin–orbit coupling and by correlation, which are left out, so their figures are only a rough guide.", "The shares of the highest filled and the lowest empty state are means over any states that are degenerate with them. Those within 0.3 eV can differ, since a flatter band nearby can outweigh that state.", "The rest of the states lies in shells that aren't named, such as most elements' outer s, or in no orbital, as between the atoms. Most metals' empty p shells aren't projected on, so their neighbours' counts and shares take in part of that weight.", "The empty d shell of Sr is projected on for the shares, and not for the counts.", "The d shells of Sr and Cm are wide enough to take in part of the neighbours' states, so their weight in the filled states can be too high.", "The remaining notes are on the crystal's structure and ground state.", "Nearly all the compounds of Cm from which the hull is built are copies of like elements' compounds, so a missing competing phase is likelier than usual.", "The ground state's two gaps alone don't show whether spin–orbit coupling has inverted the bands.", "With spin–orbit coupling a gap in r²SCAN is usually too narrow, unless the bands are inverted, so it needn't be nearer the real one than the gap without.", "The magnetic orders were compared without spin–orbit coupling, which is strong on Ru, and can change which is lowest.", "r²SCAN can choose the wrong magnetic order, or give one to a crystal that really has none."], "caution": "The crystal's structure or ground state is in some doubt; see the notes after the results.", "values": {"filled_shells": {"Cm 6d": {"electrons_per_atom": 1.3, "centre_eV": -3.52, "lower_mark_eV": -5.7, "upper_mark_eV": -1.8}, "Cm 5f": {"electrons_per_atom": 7.1, "centre_eV": -1.2, "lower_mark_eV": -2.8, "upper_mark_eV": -0.3}, "Ru 4d": {"electrons_per_atom": 5.6, "centre_eV": -4.29, "lower_mark_eV": -5.9, "upper_mark_eV": -0.7}, "O 2p": {"electrons_per_atom": 5.0, "centre_eV": -3.02, "lower_mark_eV": -5.3, "upper_mark_eV": -1.2}}, "shares_within_0.3_eV_of_the_valence_band_top_percent": {"Cm 5f": 56, "O 2p": 37, "Ru 4d": 3, "Sr 4d": 1, "Cm 6d": 1, "the rest": 2}, "shares_within_0.3_eV_of_the_conduction_band_bottom_percent": {"Ru 4d": 65, "O 2p": 17, "Cm 6d": 10, "Sr 4d": 3, "Cm 5f": 2, "the rest": 2}, "shares_of_the_highest_filled_state_percent": {"Cm 5f": 54, "O 2p": 43, "Sr 4d": 1, "the rest": 2}, "shares_of_the_lowest_empty_state_percent": {"Ru 4d": 71, "Cm 6d": 13, "O 2p": 11, "Sr 4d": 3, "the rest": 2}, "other_spins_edge_below_the_valence_band_top_eV": 0.34, "other_spins_edge_above_the_conduction_band_bottom_eV": 2.52, "top_and_bottom_have_opposite_spins": false}, "structure": {"cell": {"a": 5.81, "b": 5.888, "c": 10.049, "beta": 124.82}, "sites": [["Sr", "4e", 0.2609, 0.0405, 0.7509], ["Cm", "2a", 0, 0, 0], ["Ru", "2d", 0.5, 0, 0.5], ["O", "4e", 0.1885, 0.0228, 0.27], ["O", "4e", 0.2726, 0.6931, 0.0422], ["O", "4e", 0.3556, 0.2287, 0.0446]], "relaxed_in": "r²SCAN", "starting_structure": "a guess, made by putting other elements into another crystal's structure, with its cell estimated from like compounds, by learned potentials and a fit to DFT's volumes"}, "ground_state": {"method": "r²SCAN", "program": "our DFT code", "energy_above_hull_meV_per_atom": 0, "magnetic_order": "ferrimagnetic"}, "notes_on_the_results": {"notes": ["The remaining notes are on the crystal's structure and ground state.", "Without a U, the gap in r²SCAN of a compound with moments on an open d shell can be several times too narrow."]}, "run_times": {"this_property": ["Our DFT code, r²SCAN single point with density of states, 2 runs (20 atoms, 100 k-points, 700-point k-mesh for the density of states, spin-polarised): 1.9 to 2.9 min each on 16 vCPUs (Intel Xeon).", "Of these, the runs added for the analysis of the shells (methods run: r²SCAN) used 47 vCPU-minutes.", "Of these, the runs added for the analysis of the band edges (methods run: r²SCAN) used 30 vCPU-minutes.", "A calculation may also rest on runs that weren't added for it."]}}